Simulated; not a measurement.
{"material": "Pm-3m PrCd(100) on Cmc2₁ Ca₃Ti₂O₇(100)", "family": "metals on semiconductors and insulators", "design": {"substrate": "Ca3Ti2O7", "film": "PrCd", "fit": 1}, "method": "One abrupt interface between two stoichiometric slabs in vacuum, at 0 K, with the film strained to the substrate. Indices are on the axes of each space group's standard setting. Each crystal was relaxed beforehand in r²SCAN+rVV10 in VASP. The learned potential PET-MAD ranked its faces and endings, and with D3 chose the arrangement, and but for magnetic metals and some other magnets set the film's thinning and inner displacements and each slab's far face, which DFT holds as they are. r²SCAN+rVV10 in our DFT code (PAW, 480 eV, dipole correction) relaxed up to 6 Å on each side of the interface, and the same atoms of each slab alone, for up to three pairs of endings. The values are those of the pair with the highest work of separation less the cost of its two cuts, which is the potential's less what the bare slabs gain in DFT. Band edges are those of the unstrained bulk crystals in HSE06, plus any spin–orbit shift from r²SCAN in VASP, lined up by the atoms' potentials in each slab's middle, and followed to the interface along any field there.", "check_against_measurements": {"summary": "The barriers were compared with published measurements on 249 pairs, whatever face was measured and with a pair's two barriers related by its measured gap, and were 0.45 eV off for electrons and 0.53 for holes (root mean square), with the largest misses on wide gaps. Their differences between two substrates under one metal beat predicting none, though for electrons only narrowly without the gaps of over 5 eV, but those between two metals on one substrate didn't: they were 0.44 eV off against 0.38, though 70% of those measured at 0.2 eV or more had the right sign. The works were compared with those of 62 pairs, mostly from liquid drops on ceramics or glass and then raised by 28% (the median by which the solid metals' calculated surface energies exceed their liquids' measured surface tensions), and were 0.76 J/m² too high on average, most of all on nitrides, SiC and diamond, and their differences were worse than predicting none (1.04 against 0.54 J/m²). The dipole is unchecked. Where two metals' barriers were calculated to differ by 0.65 eV or more, the measured difference was typically a third of that, so a ranking of metals is the calculation's, and may not hold in real contacts. The 25 electron barriers that were calculated at 0.6 eV or less, with 1.5 eV or more for holes, were 0.5 eV too low on average. About a fifth of the library was added after this comparison: most of its magnets, ordered alloys and semimetals, every crystal of over 24 atoms, and those with Pr, Nd or a noble gas. Eleven electron barriers with those metals, seven of them Cr's, were then 0.77 eV off, or 0.43 without Cr on BN, which was 2.2 eV too low. Three more were stopped unfinished.", "properties": {"electron barrier": {"bar": "missed, with an error in a change of substrate of 0.63 eV, against a bar of 0.40 and 1.31 for predicting no change", "least_change_taken_as_resolved": "0.65 eV"}, "hole barrier": {"bar": "missed, with an error in a change of substrate of 0.80 eV, against a bar of 0.40 and 1.71 for predicting no change", "least_change_taken_as_resolved": "0.8 eV"}}, "failed": {"a barrier's change between two metals on one substrate": "an error of 0.44 eV, against a bar of 0.40 and 0.38 for predicting no change", "work of separation": "an error in a change of 1.04 J/m², against a bar of 0.45 and 0.54 for predicting no change"}}, "known_limit": "Against measurements of liquid metals on crystals with a gap, this method's works of separation did worse than predicting no change. They are those of ideal, clean faces, and can be many times the measured ones, above all on diamond, SiC and nitrides. Our DFT code often warns that a k-mesh, which is shifted off Γ, lacks the crystal's symmetry. For 107 bulk crystals with that warning, the HSE06 gaps were within 0.1 eV of VASP's. Its effect on the slabs is untested.", "warnings": ["The 4f electrons of Pr are held in the core, as for a trivalent atom, by pslibrary's PAW files with an added f projector that was set by agreement with VASP.", "Nothing tests how far the two crystals would react in time, or whether this interface could be grown. Other faces, endings or oxygen contents can give very different values."], "caution": "Some of these results are doubtful; see the notes after them.", "substrate": {"formula": "Ca3Ti2O7", "space_group": "Cmc2_1", "lattice_lengths_A": [19.41, 5.4, 5.436], "face": "(100)", "cells_in_the_ending": 1, "outer_planes_before_relaxing": "Ca₂O₂, Ti₂O₂ at 1.8 Å, O₂ at 2.2 Å", "on_the_relaxed_bare_face": "each element's outermost atom lies at a depth of 0.0 Å for O, 0.2 Å for Ca and 1.9 Å for Ti", "hse06_gap_eV": 4.03, "r2scan_rvv10_gap_without_spin_orbit_coupling_eV": 2.87, "spin_orbit_coupling_included": false, "bare_ionisation_energy_eV": 5.39, "bare_electron_affinity_eV": 1.35}, "film": {"formula": "PrCd", "space_group": "Pm-3m", "lattice_lengths_A": [3.85, 3.85, 3.85], "face": "(100)", "cells_in_the_ending": 1, "outer_planes_before_relaxing": "Pr, Cd at 1.9 Å", "on_the_relaxed_bare_face": "each element's outermost atom lies at a depth of 0.0 Å for Pr and 1.8 Å for Cd", "note": "The lattice lengths are the unstrained crystal's, and the bare levels the strained film's.", "bare_work_function_eV": 2.91}, "fit": "2 cells of PrCd(100) on 1 of Ca₃Ti₂O₇(100), with [01-1] along [010], in 29.4 Å² and 60 atoms; the film is strained by −0.2% and −0.8% in the plane and +1.0% along its normal", "values": {"electron_barrier_eV": 0.18, "hole_barrier_eV": 3.85, "work_of_separation_J_per_m2": 1.91, "shortest_distance_across_A": 2.31, "interface_dipole_eV": 1.38}, "standard_errors": {"electron_barrier_eV": 0.2, "hole_barrier_eV": 0.2, "interface_dipole_eV": 0.2}, "definitions": {"electron_barrier_eV": "The substrate's conduction edge less the Fermi level.", "hole_barrier_eV": "The Fermi level less the substrate's valence edge.", "work_of_separation_J_per_m2": "The energy to part the interface into two relaxed slabs, with the film still strained.", "shortest_distance_across_A": "The shortest distance between an atom of the substrate and one of the film.", "interface_dipole_eV": "How far joining raises the film's levels against the substrate's, from where a common vacuum level puts them.", "standard_errors": "Rough allowances for tied endings, a field in a slab, charge in r²SCAN's bands or a semimetal's gap on the k-mesh. They aren't statistical, and leave out the method's own error."}, "search": ["the learned potential PET-MAD, with D3's dispersion, relaxed 32 placings of 2 pairs of endings, and has a work of separation of 1.91 J/m² for this one", "Ca₃Ti₂O₇ ends, before relaxing and in one cell of its face, in Ca₂O₂, Ti₂O₂ at 1.8 Å, O₂ at 2.2 Å", "PrCd ends, before relaxing and in one cell of its face, in Pr, Cd at 1.9 Å", "the potential has no spin, and was given La in place of Pr"], "other_endings": ["in the same DFT with PrCd ending in Cd, Pr at 1.9 Å, which ranks 0.82 J/m² behind: electron barrier 0.75 eV, hole barrier 3.28 eV, dipole +1.84 eV and work of separation 1.12 J/m², with a bare work function of 3.95 eV for PrCd and Cd–O nearest across (its joined cell's furthest atom, of Cd, moved 0.16 Å)"], "bonding": "shortest distance across 2.31 Å (Pr–O, the film's atom first); contacts within 1.17 times their covalent radii and 0.7 Å of both atoms' shortest: Pr–O 6.8 per nm² at 2.31 Å", "structure": {"cell_A": [[5.4, 0.0, 0.0], [0.0, 5.436, 0.0], [0.0, 0.0, 43.2]], "symbols": "O O Ca Ca O O Ti Ti O O Ca Ca O O O O Ti Ti O O Ca Ca O O O O Ca Ca O O Ti Ti O O Ca Ca O O O O Ti Ti O O Ca Ca O O Cd Pr Cd Pr Cd Pr Cd Pr Cd Pr Cd Pr", "substrate_atoms": 48, "positions_from_the_learned_potential_A": [[1.7, 2.78, 6.78], [3.7, 0.07, 6.78], [1.46, 0.46, 6.99], [3.95, 3.18, 6.99], [0.25, 4.52, 8.4], [5.15, 1.8, 8.4], [1.35, 2.98, 8.63], [4.05, 0.26, 8.64], [2.46, 1.29, 8.94], [2.95, 4.01, 8.94], [4.04, 2.73, 10.6], [1.36, 0.01, 10.6], [4.43, 0.29, 10.58], [0.97, 3.01, 10.58], [2.91, 4.06, 12.21], [2.49, 1.34, 12.21], [4.05, 0.23, 12.5], [1.35, 2.95, 12.5], [5.19, 1.77, 12.74], [0.21, 4.49, 12.74], [4.01, 3.12, 14.21], [1.39, 0.41, 14.21], [3.71, 0.1, 14.41], [1.69, 2.82, 14.41], [4.39, 2.82, 16.44], [1.01, 0.1, 16.44], [4.09, 0.41, 16.64], [1.31, 3.12, 16.64], [2.91, 4.49, 18.11], [2.49, 1.77, 18.11], [4.05, 2.95, 18.35], [1.35, 0.23, 18.35], [5.19, 1.34, 18.64], [0.21, 4.06, 18.64], [1.32, 2.72, 20.25], [4.08, 0.01, 20.25], [1.74, 0.29, 20.3], [3.66, 3.01, 20.3], [0.19, 4.08, 21.95], [5.21, 1.36, 21.95], [1.37, 0.2, 22.17], [4.03, 2.92, 22.17], [2.52, 1.72, 22.48], [2.87, 4.44, 22.48], [1.29, 3.1, 23.85], [4.11, 0.38, 23.85], [1.02, 0.09, 24.18], [4.38, 2.81, 24.18], [4.05, 0.26, 36.42], [4.05, 2.98, 34.52], [4.05, 0.27, 32.51], [4.05, 2.98, 30.49], [4.03, 0.26, 28.37], [4.09, 2.96, 26.46], [1.35, 2.98, 36.42], [1.35, 0.26, 34.52], [1.35, 2.99, 32.51], [1.35, 0.27, 30.49], [1.38, 2.99, 28.37], [1.32, 0.25, 26.46]], "relaxed_positions_A": [[1.7, 2.78, 6.78], [3.7, 0.07, 6.78], [1.46, 0.46, 6.99], [3.95, 3.18, 6.99], [0.25, 4.52, 8.4], [5.15, 1.8, 8.4], [1.35, 2.98, 8.63], [4.05, 0.26, 8.64], [2.46, 1.29, 8.94], [2.95, 4.01, 8.94], [4.04, 2.73, 10.6], [1.36, 0.01, 10.6], [4.43, 0.29, 10.58], [0.97, 3.01, 10.58], [2.91, 4.06, 12.21], [2.49, 1.34, 12.21], [4.05, 0.23, 12.5], [1.35, 2.95, 12.5], [5.19, 1.77, 12.74], [0.21, 4.49, 12.74], [4.01, 3.12, 14.21], [1.39, 0.41, 14.21], [3.71, 0.1, 14.41], [1.69, 2.82, 14.41], [4.39, 2.82, 16.44], [1.01, 0.1, 16.44], [4.09, 0.41, 16.64], [1.31, 3.12, 16.64], [2.91, 4.49, 18.11], [2.49, 1.77, 18.11], [4.05, 2.95, 18.35], [1.35, 0.23, 18.35], [5.19, 1.34, 18.64], [0.21, 4.06, 18.64], [1.31, 2.72, 20.26], [4.09, 0.0, 20.26], [1.74, 0.29, 20.3], [3.66, 3.0, 20.3], [0.18, 4.09, 21.96], [5.22, 1.37, 21.96], [1.38, 0.21, 22.17], [4.02, 2.92, 22.17], [2.52, 1.73, 22.48], [2.88, 4.45, 22.48], [1.27, 3.09, 23.82], [4.13, 0.37, 23.82], [1.03, 0.1, 24.21], [4.37, 2.82, 24.21], [4.05, 0.25, 36.15], [4.05, 2.97, 34.25], [4.05, 0.26, 32.24], [4.06, 2.98, 30.29], [4.02, 0.26, 28.33], [4.09, 2.97, 26.5], [1.35, 2.97, 36.15], [1.35, 0.25, 34.25], [1.35, 2.98, 32.24], [1.34, 0.26, 30.29], [1.39, 2.98, 28.33], [1.31, 0.25, 26.5]], "largest_force_eV_per_A": 0.026}, "notes_on_the_results": {"warnings": ["The Fermi level has reached r²SCAN's own conduction band, whose carriers hold it back, so the barriers are less sure. The edges are read just behind the relaxed atoms."]}, "run_times": ["structure search with the learned potential PET-MAD and D3 (60 atoms): 167 s on 16 vCPUs (AMD EPYC).", "r²SCAN+rVV10 potentials and edges of a bulk crystal in our DFT code (24 atoms): 9 s on 16 vCPUs (AMD EPYC).", "HSE06 band edges of a bulk crystal in our DFT code (24 atoms): 19 s on 60 vCPUs (AMD EPYC).", "r²SCAN+rVV10 relaxation of a slab in our DFT code, 2 runs (48 to 60 atoms): 49 to 216 s each on 16 vCPUs (AMD EPYC).", "r²SCAN+rVV10 single point of a slab in our DFT code, 2 runs (48 to 60 atoms): 39 to 80 s each on 16 vCPUs (AMD EPYC).", "r²SCAN+rVV10 relaxation of a slab in our DFT code, 3 runs (12 to 60 atoms): 96 to 1,433 s each on 16 vCPUs (AMD EPYC).", "r²SCAN+rVV10 single point of a slab in our DFT code, 3 runs (12 to 60 atoms): 32 to 287 s each on 16 vCPUs (AMD EPYC, Intel Xeon)."]}